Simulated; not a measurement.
{"series": "Core-level shifts of the host's atoms around a guest on a site of Al next to Te on a site of As in zinc-blende AlAs", "what_changes": "the guest and the charge, and with them at times the shape or the kind of site", "about": "These values are gathered from the members' own records, and the series may have further members that aren't given here. A pair of members is compared in the methods that have both. The methods disagree on it if two put it in opposite orders, each by more than any stated margin, and it's otherwise too close to tell if one is within that margin. Signs are counted likewise. A percentage is null where the mean size is within the margin. Agreement between methods doesn't show that they're right.", "quantities": [{"quantity": "the Al 2p shift of the defect's own Al, or else of the one whose bonds it changes most, or if our count of bonds finds none, of the one within 5.5 Å that has the largest initial-state shift, against its own site in the perfect crystal (or, if it's on none, the mean of the sites), in eV", "methods_and_checks": ["Each is a ΔSCF shift in VASP, with a whole core hole, on r²SCAN's structure in a cell of 216 sites, and is positive for a higher binding energy. A small v is a vacancy. This method missed its lab check: r²SCAN's shifts of hosts' atoms were a mean 56% off those measured for the same bonds at surfaces, at interfaces and in films, mostly too large at charged defects and too small at neutral ones, and its shifts of guests were 89% off. That of Si–H in silicon had the wrong sign, and no metal's line was checked. In our tests on a few gas molecules, the frozen core of this PAW file for Al put two Al 2p shifts a mean 0.15 eV (12%) off all-electron ΔSCF's in PySCF. With one k-point, atoms that should be alike beside a deep defect in silicon can differ in their places and shifts, and the most shifted of them is the one given. This host has shown the same error."], "members": [{"member": "Be_Al–Te_As(0)", "note": "The Al is on or near a site of its own, 2.7 Å from the nearest part of the defect, and has 3 As at 2.44 Å and 1 Te at 2.67 Å.", "r²SCAN": 0.23, "HSE06": 0.25, "PBEsol": 0.22}, {"member": "Si_Al–Te_As(0)", "note": "The Al is on or near a site of its own, 2.6 Å from the nearest part of the defect, and has 3 As at 2.44 to 2.45 Å and 1 Te at 2.64 Å.", "r²SCAN": 0.13, "HSE06": 0.15, "PBEsol": 0.12}], "agreement": {"margin": 0.1, "all methods": {"on_each_member's_sign": {"agree": 2, "disagree": 0}, "on_each_pair's_order": {"agree": 0, "disagree": 0, "too_close_to_tell": 1}}, "HSE06 against r²SCAN": {"on_each_member's_sign": {"agree": 2, "disagree": 0}, "on_each_pair's_order": {"agree": 0, "disagree": 0, "too_close_to_tell": 1}, "mean_difference": 0.02, "mean_absolute_difference_as_percent_of_the_mean_size": 11.1, "mean_absolute_difference_in_changes_between_members_as_percent_of_their_mean_size": null}, "PBEsol against r²SCAN": {"on_each_member's_sign": {"agree": 2, "disagree": 0}, "on_each_pair's_order": {"agree": 0, "disagree": 0, "too_close_to_tell": 1}, "mean_difference": -0.01, "mean_absolute_difference_as_percent_of_the_mean_size": 5.6, "mean_absolute_difference_in_changes_between_members_as_percent_of_their_mean_size": null}}}]}